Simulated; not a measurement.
{"formula": "BaCaZnSb2", "space_group": "Cmc2_1", "property": "Seebeck coefficient against doping and temperature", "of": {"carriers": "holes"}, "method": {"name": "Boltzmann equation at a constant relaxation time, on HSE06's bands with spin–orbit coupling, as our own script fitted them to its levels and r²SCAN's", "program": "The DFT code and BoltzTraP2 26.3.1", "known_error": "In our tests on 16 doped crystals with gaps under 1 eV in r²SCAN, it missed 66 measured coefficients by 20 μV/K in the median, and nine in ten by under 70. Our checks add no k-points between the lines that a note describes, so a value can occasionally be off by several times what they show, above all where many bands cross near an edge, as in a supercell."}, "notes": ["The undoped values hang on the gap, and the coefficient above all on the assumption that electrons and holes have the same relaxation time. At 300 K they hold only for a perfect crystal, since a real one's defects can outnumber so few carriers.", "Each mass is that of one parabolic band with as many holes and the same conductivity or Seebeck coefficient. Those are of the holes alone, and count the undoped crystal's own among them.", "The values without an axis are for grains of all orientations side by side.", "While one sign of carrier conducts, the coefficient depends on how the relaxation time changes with energy, and not on its length. The second set of values has scattering in proportion to the density of states, which in doped crystals missed measurements by more, nearly always falling short, and sometimes had the wrong sign.", "Doping only moves the Fermi level in the static crystal's bands, which is crude at 10²¹ per cm³. Phonon drag and polarons are left out, and whether the crystal can be so doped or so heated isn't calculated.", "The remaining notes are on the crystal's structure and ground state.", "With spin–orbit coupling a gap in r²SCAN+rVV10 is usually too narrow, so it needn't be nearer the real one than the gap without."], "caution": "Some of these results are doubtful; see the notes after them.", "values": {"net_doping_per_cm3": [1e+18, 1e+19, 1e+20, 1e+21], "seebeck_coefficient_microvolt_per_K": {"300 K": [358, 172, 70, null], "600 K": [245, 274, 130, null], "900 K": [-3, 237, 176, 56]}, "seebeck_coefficient_with_scattering_by_density_of_states_microvolt_per_K": {"300 K": [310, 122, 21, null], "600 K": [189, 196, 54, null], "900 K": [-47, 146, 91, 15]}, "seebeck_coefficient_by_axis_microvolt_per_K": {"a": {"300 K": [372, 186, 78, null], "600 K": [56, 287, 141, null], "900 K": [-171, 143, 186, 63]}, "b": {"300 K": [373, 188, 77, null], "600 K": [327, 291, 131, null], "900 K": [113, 282, 172, 53]}, "c": {"300 K": [348, 162, 61, null], "600 K": [369, 261, 122, null], "900 K": [219, 295, 171, 52]}}, "conductivity_over_relaxation_time_1e18_per_ohm_m_s": {"300 K": [0.092, 0.88, 6.8, null], "600 K": [0.12, 0.77, 6.5, null], "900 K": [0.56, 0.84, 6.0, 39]}, "conductivity_over_relaxation_time_by_axis_1e18_per_ohm_m_s": {"a": {"300 K": [0.068, 0.68, 6.6, null], "600 K": [0.14, 0.67, 6.3, null], "900 K": [0.89, 0.92, 6.0, 44]}, "b": {"300 K": [0.043, 0.44, 4.4, null], "600 K": [0.061, 0.42, 4.0, null], "900 K": [0.25, 0.46, 3.6, 20]}, "c": {"300 K": [0.17, 1.5, 9.6, null], "600 K": [0.17, 1.2, 9.1, null], "900 K": [0.54, 1.2, 8.5, 54]}}, "undoped_seebeck_coefficient_microvolt_per_K": {"300 K": -45, "600 K": -51, "900 K": -49}, "undoped_seebeck_coefficient_with_scattering_by_density_of_states_microvolt_per_K": {"300 K": null, "600 K": -62, "900 K": -81}, "undoped_seebeck_coefficient_by_axis_microvolt_per_K": {"a": {"300 K": -435, "600 K": -264, "900 K": -206}, "b": {"300 K": null, "600 K": 80, "900 K": 68}, "c": {"300 K": 438, "600 K": 243, "900 K": 187}}, "undoped_conductivity_over_relaxation_time_1e18_per_ohm_m_s": {"300 K": 0.0011, "600 K": 0.098, "900 K": 0.57}, "undoped_conductivity_over_relaxation_time_by_axis_1e18_per_ohm_m_s": {"a": {"300 K": 0.0017, "600 K": 0.16, "900 K": 0.95}, "b": {"300 K": 0.00045, "600 K": 0.042, "900 K": 0.25}, "c": {"300 K": 0.0012, "600 K": 0.095, "900 K": 0.51}}, "undoped_carriers_of_each_sign_per_cm3": {"300 K": 5800000000000000.0, "600 K": 5.6e+17, "900 K": 3.6e+18}, "fermi_level_below_the_valence_band_top_eV": {"300 K": [-0.04, 0.03, 0.17, null], "600 K": [-0.14, -0.02, 0.15, null], "900 K": [-0.18, -0.09, 0.11, 0.5]}, "conductivity_mass_in_electron_masses": {"300 K": [0.31, 0.32, 0.41, null], "600 K": [0.36, 0.37, 0.43, null], "900 K": [0.42, 0.42, 0.47, 0.71]}, "seebeck_mass_in_electron_masses": {"300 K": [0.35, 0.35, 0.52, null], "600 K": [0.41, 0.43, 0.54, null], "900 K": [null, 0.5, 0.57, 0.64]}, "highest_power_factor_over_relaxation_time_1e10_W_per_m_K2_s": {"300 K": 3.4, "600 K": 11, "900 K": 21}, "doping_at_that_power_factor_per_cm3": {"300 K": 1e+20, "600 K": 2e+20, "900 K": 2e+20}, "seebeck_coefficient_at_that_power_factor_microvolt_per_K": {"300 K": 61, "600 K": 102, "900 K": 130}, "with_a_coefficient_of_at_least_100_microvolt_per_K": {"highest_power_factor_over_relaxation_time_1e10_W_per_m_K2_s": {"300 K": 2.8}, "doping_at_that_power_factor_per_cm3": {"300 K": 4e+19}, "seebeck_coefficient_at_that_power_factor_microvolt_per_K": {"300 K": 101}}, "gap_of_these_bands_eV": 0.36}, "structure": {"cell": {"a": 4.639, "b": 18.239, "c": 7.35}, "sites": [["Ba", "4a", 0, 0.2018, 0], ["Ca", "4a", 0, 0.0165, 0.2797], ["Zn", "4a", 0, 0.4121, 0.1242], ["Sb", "4a", 0, 0.1572, 0.5261], ["Sb", "4a", 0, 0.4409, 0.5009]], "relaxed_in": "r²SCAN+rVV10", "starting_structure": "a guess, made by putting other elements into another crystal's structure, and relaxing or resizing it with learned potentials"}, "ground_state": {"method": "r²SCAN+rVV10", "program": "dft", "energy_above_hull_meV_per_atom": 0, "magnetic_order": "none"}, "notes_on_the_results": {"notes": ["The bands are r²SCAN's, corrected by a fit to HSE06's own levels at 42 k-points. Near the edges the fit misses a point that is left out of it by about 2 meV, on average.", "The bands have a gap of 0.36 eV, against a gap of 0.22 eV in r²SCAN with spin–orbit coupling.", "Within 0.3 eV of their top, the valence bands have maxima at Γ (one valley) and at Γ (one valley, 0.12 eV lower).", "The sums count the calculated bands' states within 1.2 eV of the band edges, with BoltzTraP2's limit on the Fermi function's argument (fd._FD_XMAX) set to 60. For the second set, our script finds the mean squared velocity at each energy in bins of 0.005 meV, on up to eight randomly shifted k-meshes.", "BoltzTraP2 interpolated the bands from 658 k-points that symmetry leaves distinct, and misses further points near the edges by about 1 meV. The crystal's lattice planes lie up to 9.1 Å apart, so each k-point near a band edge was put on a line of 16 across the zone, at right angles to those planes. As a check, the sums were repeated with lines of half as many, and with a Fourier series that is smoother from one line to the next, each time with other random shifts. That changes the given tables of Seebeck coefficients and conductivities by 5% or less, with a coefficient's size taken as at least 86 μV/K and at most 500. Any that it changes by over 5%, or doesn't give, is null, as is an axis's coefficient wherever its conductivity is. So is any mass or power factor that rests on one, or itself changes by over 10%, or whose best doping isn't settled. A Seebeck mass is also null where the coefficient is under 10 μV/K in size.", "The undoped crystal's own electrons and holes change the coefficient by 10 μV/K or more up to 10¹⁸ per cm³ at 600 K and up to 10¹⁹ at 900 K, and the second set's often at heavier doping and lower temperature too. Those values, of which some even have their sign reversed, hang on the gap, and on giving electrons and holes the same relaxation time.", "A Seebeck coefficient is also null where the Fermi level would lie over 0.5 eV beyond the gap, which wasn't calculated.", "The highest power factor is sought among the dopings of 10¹⁷ to 10²¹ per cm³ that give the coefficient the carriers' own sign, and leave the Fermi level within 0.5 eV of the gap. At 300 K its coefficient is under 100 μV/K in size, so the carriers' own conduction of heat would leave a poor thermoelectric.", "The remaining notes are on the crystal's structure and ground state.", "In r²SCAN+rVV10, a gap as narrow as this crystal's is often half the real one, or less."]}, "run_times": {"this_property": ["r²SCAN single point, 2 runs (10 atoms): 13 s (36 k-points) and 26 s (120 k-points) on 4 vCPUs (AMD EPYC).", "r²SCAN single point with band energies (10 atoms, 120 k-points, bands at 102 k-points): 19 s on 16 vCPUs (AMD EPYC).", "r²SCAN single point with band energies (10 atoms, 120 k-points, bands at 18 k-points): 25 s on 4 vCPUs (AMD EPYC).", "r²SCAN+SOC single point with band energies, 7 runs (10 atoms, 60 k-points): from 17 s (bands at 13 k-points) to 44 s (bands at 54 k-points) on 16 vCPUs, summing to 3.5 min.", "Gaussian-process model of a hybrid's correction to the bands, 3 runs: 1 to 2 s each on 4 vCPUs (AMD EPYC), summing to 4 s.", "HSE06+SOC single point with band energies, 4 runs (10 atoms, 36 k-points, light settings): from 1.7 min to 1.8 min (both of those: bands at 6 k-points) on 32 vCPUs (AMD EPYC), summing to 7.0 min.", "r²SCAN+SOC single point with band energies, 4 runs (10 atoms, 60 k-points): from 2.3 min (bands at 106 k-points) to 3.7 min (bands at 105 k-points) on 16 vCPUs (Intel Xeon), summing to 13 min.", "BoltzTraP2, band interpolation and Boltzmann transport, 3 runs (10 atoms, 14 bands): from 30 s to 36 s (both of those: 658 irreducible k-points) on 4 vCPUs (AMD EPYC), summing to 99 s.", "BoltzTraP2, band interpolation and search for valleys (10 atoms, 14 bands, 243 irreducible k-points): 10 s on 4 vCPUs (AMD EPYC).", "Together these used 8.4 vCPU-hours."]}}